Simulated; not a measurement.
{"series": "Adsorption of SiH4 on bare TiO₂ and SrTiO₃, beyond DFT", "what_changes": "the form and face", "about": "These values are gathered from the members' own records, and the series may have further members that aren't given here. A pair of members is compared in the methods that have both. The methods disagree on it if two put it in opposite orders, each by more than any stated margin, and it's otherwise too close to tell if one is within that margin. Signs are counted likewise. A percentage is null where the mean size is within the margin. Agreement between methods doesn't show that they're right.", "quantities": [{"quantity": "adsorption energy, in eV", "methods_and_checks": ["Plane-wave PAW DFT, with one adsorbate in a periodic slab's cell. A learned potential proposed the poses, r²SCAN+rVV10 relaxed the best, and the other functionals took its lowest structure, which they relaxed again on metals and left as it was elsewhere, so another form may be lower in them. Each value is for the lowest structure found in which the adsorbate stays whole, counted from the clean slab and the free adsorbate, and is negative for binding. A member that reacted in every start, or in effect in its lowest structure, is missing. Reactions weren't searched for and no barrier was calculated, so a member with no remark on a lower product may be only metastable too. Members can also differ in their cell, as each one's coverage shows, and unlike surfaces in their slab's thickness and in how fully they're ended. The methods beyond DFT are single points on r²SCAN+rVV10's structures. The RPA takes the whole slab and PBEsol's orbitals, and rSE adds renormalised single excitations. A CCSD(T)-corrected value is RPA+rSE's on the slab, or failing that r²SCAN+rVV10's, plus CCSD(T)'s difference from it on a capped cluster."], "members": [{"member": "bare rutile TiO₂(110)", "note": "0.9 per nm²; H partly bonded to the surface's Ti at 2.39 Å; the search also met a lower product of a reaction, at -1.47 eV in r²SCAN+rVV10; that product may have a partly filled band, so its energy may depend more than usual on the coverage; in r²SCAN+rVV10 its class is unchecked against measurements; its own record has a doubt; in RPA+rSE its class is unchecked against measurements", "RPA+rSE": -0.55, "RPA": -0.36, "r²SCAN+rVV10": -0.48, "rev-vdW-DF2": -0.4, "RPBE-D3": -0.44, "HSE06-D3": -0.57, "ωB97M-V": -0.51}, {"member": "bare anatase TiO₂(101)", "note": "0.9 per nm²; H partly bonded to the surface's Ti at 2.25 Å; in r²SCAN+rVV10 its class is unchecked against measurements; in RPA+rSE its class is unchecked against measurements", "RPA+rSE": -0.38, "RPA": -0.26, "r²SCAN+rVV10": -0.34, "rev-vdW-DF2": -0.28, "RPBE-D3": -0.3, "HSE06-D3": -0.43, "ωB97M-V": -0.35}], "agreement": {"margin": 0.05, "all methods": {"on_each_member's_sign": {"agree": 2, "disagree": 0}, "on_each_pair's_order": {"agree": 1, "disagree": 0}}, "RPA against RPA+rSE": {"on_each_member's_sign": {"agree": 2, "disagree": 0}, "on_each_pair's_order": {"agree": 1, "disagree": 0}, "mean_difference": 0.155, "mean_absolute_difference_as_percent_of_the_mean_size": 33.3, "mean_absolute_difference_in_changes_between_members_as_percent_of_their_mean_size": 41.2}, "r²SCAN+rVV10 against RPA+rSE": {"on_each_member's_sign": {"agree": 2, "disagree": 0}, "on_each_pair's_order": {"agree": 1, "disagree": 0}, "mean_difference": 0.055, "mean_absolute_difference_as_percent_of_the_mean_size": 11.8, "mean_absolute_difference_in_changes_between_members_as_percent_of_their_mean_size": 17.6}, "rev-vdW-DF2 against RPA+rSE": {"on_each_member's_sign": {"agree": 2, "disagree": 0}, "on_each_pair's_order": {"agree": 1, "disagree": 0}, "mean_difference": 0.125, "mean_absolute_difference_as_percent_of_the_mean_size": 26.9, "mean_absolute_difference_in_changes_between_members_as_percent_of_their_mean_size": 29.4}, "RPBE-D3 against RPA+rSE": {"on_each_member's_sign": {"agree": 2, "disagree": 0}, "on_each_pair's_order": {"agree": 1, "disagree": 0}, "mean_difference": 0.095, "mean_absolute_difference_as_percent_of_the_mean_size": 20.4, "mean_absolute_difference_in_changes_between_members_as_percent_of_their_mean_size": 17.6}, "HSE06-D3 against RPA+rSE": {"on_each_member's_sign": {"agree": 2, "disagree": 0}, "on_each_pair's_order": {"agree": 1, "disagree": 0}, "mean_difference": -0.035, "mean_absolute_difference_as_percent_of_the_mean_size": 7.5, "mean_absolute_difference_in_changes_between_members_as_percent_of_their_mean_size": 17.6}, "ωB97M-V against RPA+rSE": {"on_each_member's_sign": {"agree": 2, "disagree": 0}, "on_each_pair's_order": {"agree": 1, "disagree": 0}, "mean_difference": 0.035, "mean_absolute_difference_as_percent_of_the_mean_size": 7.5, "mean_absolute_difference_in_changes_between_members_as_percent_of_their_mean_size": 5.9}}}]}